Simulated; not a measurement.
{"property": "local vibrational modes of a defect", "host": "β-Si₃N₄", "formula": "Si3N4", "defect": "B on a site of Si paired with Hf on a site of Si", "symbol": "B_Si–Hf_Si", "charge": "0", "space_group_of_the_host": "P6_3/m", "series": ["Local modes of B on a site of Si paired with another defect, in β-Si₃N₄", "Local modes of B_Si–Hf_Si in β-Si₃N₄, by charge", "Local modes of B_Si–Hf_Si(0) across hosts"], "method": "Every value is calculated by DFT, and not measured, in the plane-wave PAW program VASP 6.6.1, and is in the meta-GGA r²SCAN unless it's under another method's name. The cell has 84 sites, on the lattice of r²SCAN in our DFT code, with one mean-value k-point, a cutoff of 500 eV and the PAW files B_GW, Hf_sv_GW, N_GW_new and Si. Each run began with a rough one in PBEsol. The form and spin that it starts from were the lowest at this charge in HSE06, in a search of many sites, shapes and spins in our DFT code, on an earlier build, in which this charge is stable for some Fermi levels. That leaves out states whose carrier spreads into the host's bands. Such a search misses a lower form in about 4% of cases. r²SCAN relaxed that start, and moved the light atom (B#1) by ±0.02 Å along three axes. The other force constants began as the perfect supercell's in r²SCAN, with guessed springs for new bonds. Those that a local mode needs were then calculated, by further moves along it, until at least 95% of it lay along calculated moves. That analysis is by our own code. To compare methods, the screened hybrid HSE06 and the GGAs PBEsol and RPBE were each set to relax the defect in that cell, and to move it there along the highest of those modes, up to three (only the highest of a degenerate set), allowing for a small change in their shape. All keep that one lattice. Each method's own would change its values. There is no dispersion term, spin–orbit coupling, temperature or zero-point expansion of the lattice.", "lab_check": "For modes of heavier atoms, r²SCAN passed a check against 45 measured lines in semiconductors, with none in an oxide. It found no mode for one. Its harmonic values of the rest were 2.0% off on average and 9% at worst, and its changes between defects in one host were 8% off, with the right sign in 269 of the 270 that were over 3%. HSE06 was about 2% off, and PBEsol and RPBE 3 to 4% too low. Over both H and heavier atoms, 45 isotope shifts were 4.6% off. Most of the measured lines were read in abstracts, reviews and tables, and no mode in a gap of the host's bands was among them.", "known_error": "In 95 defects in oxides, nitrides and other crystals with wide gaps, a cell of about twice this size changed local modes by 0.5% on average and 2.6% at most, but for one that relaxed otherwise. A 2×2×2 k-mesh changed those of about 120 defects by 0.2% on average and 3% at most. Harder PAW files at 950 eV changed 115 defects' modes by 0.5% on average and 7% at most. Moving every atom changed three defects' by at most 0.2%. A mode near a band's edge can count as local in one cell and not in another, and one can be missed if it's weakly localised, above all in a gap, or if it lies mostly on a displaced neighbour. Under 1,000 cm⁻¹ HSE06's values, which come from its forces, are now and then rough. ", "definitions": "A local mode here lies outside the perfect crystal's phonon bands (over 1% above their top, or in a gap and 2.5% clear of them), and has at least 30% of its kinetic energy on the light atoms and their neighbours. The defect's other atoms may have modes of their own, which are given apart, and only where they were calculated and lie over 2% above the bands. The point group is that of the atoms within about 3 Å of the defect, to 0.05 Å. Modes that it makes degenerate are given as one, at their mean, since the cell's shape and its k-points can split them, and can lower the point group too. Wavenumbers are harmonic unless they're called anharmonic, and are for each element's commonest isotope. Whether a mode shows in infrared absorption or Raman scattering isn't calculated. A light atom's force constants and own wavenumbers are with every other atom held, along its three principal axes, and aren't lines of a spectrum. Its quartiles are those of the wavenumbers among which its kinetic energy along that axis is shared once all atoms move. Inside the host's bands these are rough, since they rest mostly on the perfect crystal's force constants, and are no sharp lines. A small v is a vacancy.", "notes": ["PBEsol has no value for a mode that may mix strongly with others in that method, or that it found unstable."], "structure_in_r²SCAN": {"shape": "One Hf lies on a 4-fold site of Si, with 5 N at 1.98 to 2.65 Å. One B lies on a 4-fold site of Si, with 4 N at 1.57 to 1.70 Å. Those two atoms are 2.93 Å apart.", "point_group": "C1, but within 0.15 Å of Cs", "atoms_Å": {"B#1": "0.000 0.000 0.000", "N#2": "-0.058 0.793 1.350", "N#3": "-0.063 0.788 -1.351", "N#4": "1.385 -0.755 0.002", "N#5": "-1.179 -1.227 -0.003", "Hf#6": "0.994 -2.751 -0.010", "Si#7": "-2.132 -1.660 -1.429", "Si#8": "-2.125 -1.661 1.425"}, "largest_force_left_eV/Å": 0.006}, "electrons_in_r²SCAN": {"net_spin_μB": 1, "moments_in_the_atoms'_spheres_μB": {"N#2": 0.05, "N#3": 0.05, "N#4": 0.47}, "least_gap_within_one_spin_at_the_k_point_eV": 0.71, "energies_of_other_net_spins_above_it_unrelaxed_eV": {"3 μB": 4.4}}, "top_of_the_host's_phonon_bands_in_r²SCAN": "1121 cm⁻¹, from the force constants of a perfect cell of 168 sites. Those lack the long-range field of the longest longitudinal optical waves, which may lie higher, or in a gap. Without that field a gap among the optical bands can also close, and a mode in it then isn't listed.", "local_modes": [{"r²SCAN_wavenumber_cm⁻¹": 825, "degeneracy": 1, "lies": "in the gap between the host's phonon bands, from 735 to 854 cm⁻¹", "motion": "It's mostly a motion of other atoms, with under a tenth of its kinetic energy on B#1.", "shares_of_its_kinetic_energy": {"N#5": 0.53, "N#2": 0.08, "Si#8": 0.07, "Si#7": 0.07, "N#3": 0.07}, "moves_for_a_longest_of_1": {"B#1": "0.00 -0.01 -0.07", "N#2": "0.04 -0.04 0.38", "N#3": "-0.04 0.07 0.35", "N#5": "0.00 0.00 -1.00", "Si#7": "0.08 0.03 0.24", "Si#8": "-0.09 -0.03 0.24"}, "changes_of_bonds_with_those_moves": {"B#1–N#3": -0.32, "B#1–N#2": 0.37}, "isotopes_in_r²SCAN": [{"change": "¹⁵N in place of ¹⁴N at N#5", "wavenumber_cm⁻¹": 810, "shift_cm⁻¹": -15.5}], "by_method_cm⁻¹": {"r²SCAN": 825, "HSE06": 827, "PBEsol": 815, "RPBE": 821}, "methods'_range_as_%_of_their_mean": 1.5}, {"r²SCAN_wavenumber_cm⁻¹": 773, "degeneracy": 1, "lies": "in the gap between the host's phonon bands, from 735 to 854 cm⁻¹, but so near them that the longest longitudinal optical waves, which the cell lacks, may reach it", "shares_of_its_kinetic_energy": {"B#1": 0.39, "N#4": 0.33, "N#5": 0.03}, "moves_for_a_longest_of_1": {"B#1": "-0.37 0.93 0.00", "N#2": "-0.04 0.10 -0.12", "N#3": "-0.04 0.11 0.12", "N#4": "0.29 -0.77 -0.01", "N#5": "0.23 0.02 0.01", "Si#7": "-0.06 -0.04 -0.07", "Si#8": "-0.07 -0.03 0.05"}, "changes_of_bonds_with_those_moves": {"B#1–N#3": -0.53, "B#1–N#2": -0.53, "B#1–N#4": 1.39, "B#1–N#5": 0.24}, "direction_of_B#1's_move": "90° from the c axis", "isotopes_in_r²SCAN": [{"change": "¹⁰B in place of ¹¹B at B#1", "wavenumber_cm⁻¹": 789, "shift_cm⁻¹": 15.7}, {"change": "¹⁵N in place of ¹⁴N at N#4", "wavenumber_cm⁻¹": 765, "shift_cm⁻¹": -7.8}], "by_method_cm⁻¹": {"r²SCAN": 773, "HSE06": 779, "PBEsol": 789, "RPBE": 784}, "methods'_range_as_%_of_their_mean": 2.0}, {"r²SCAN_wavenumber_cm⁻¹": 753, "degeneracy": 1, "lies": "in the gap between the host's phonon bands, from 735 to 854 cm⁻¹, but so near them that the longest longitudinal optical waves, which the cell lacks, may reach it", "motion": "It's mostly a motion of other atoms, with under a tenth of its kinetic energy on B#1.", "shares_of_its_kinetic_energy": {"N#5": 0.35, "Si#8": 0.12, "Si#7": 0.11, "N#4": 0.06, "B#1": 0.04, "N#3": 0.03, "N#2": 0.03}, "moves_for_a_longest_of_1": {"B#1": "-0.36 0.18 0.04", "N#2": "0.16 -0.10 -0.21", "N#3": "0.16 -0.10 0.22", "N#4": "-0.30 -0.28 -0.01", "N#5": "-0.75 -0.66 -0.02", "Si#7": "0.26 0.26 0.16", "Si#8": "0.28 0.26 -0.15"}, "changes_of_bonds_with_those_moves": {"B#1–N#3": -0.32, "B#1–N#2": -0.37, "B#1–N#4": 0.27, "B#1–N#5": 0.87}, "isotopes_in_r²SCAN": [{"change": "¹⁰B in place of ¹¹B at B#1", "wavenumber_cm⁻¹": 755, "shift_cm⁻¹": 1.4}, {"change": "¹⁵N in place of ¹⁴N at N#5", "no_value": "It then mixes with other modes, or no longer counts as local."}], "by_method_cm⁻¹": {"r²SCAN": 753, "HSE06": 760, "RPBE": 757}, "methods'_range_as_%_of_their_mean": 0.8}], "light_atoms_in_r²SCAN": [{"atom": "B#1", "neighbours_Å": {"N#3": 1.566, "N#2": 1.567, "N#4": 1.577, "N#5": 1.701}, "principal_axes": [{"axis": "0.00 0.00 1.00", "force_constant_eV/Å²": 23.7, "own_wavenumber_cm⁻¹": 765, "quartiles_cm⁻¹": [590, 840, 880]}, {"axis": "-0.39 0.92 0.00", "force_constant_eV/Å²": 21.3, "own_wavenumber_cm⁻¹": 726, "quartiles_cm⁻¹": [670, 770, 770]}, {"axis": "0.92 0.39 0.01", "force_constant_eV/Å²": 13.1, "own_wavenumber_cm⁻¹": 570, "quartiles_cm⁻¹": [410, 580, 630]}]}], "bonds_by_method_Å": {"mean from B#1 to N#3, N#2 and N#4": {"r²SCAN": 1.57, "HSE06": 1.571, "PBEsol": 1.563, "RPBE": 1.565}}, "host_crystal": {"primitive_cell_Å": ["0.0000 0.0000 -2.9061", "3.8027 -6.5865 0.0000", "-7.6055 0.0000 0.0000"], "supercell_matrices": {"84 sites": [[2, 1, 0], [2, -1, -1], [-2, 0, -1]]}}, "run_times": ["r²SCAN relaxation, force constants and local modes, in VASP, in the small cell (84 atoms): 4,660 s on 16 vCPUs (AMD EPYC).", "HSE06 relaxation and displacements, in VASP, in the small cell (84 atoms): 2,118 s on 32 vCPUs (AMD EPYC).", "PBEsol relaxation and displacements, in VASP, in the small cell (84 atoms): 615 s on 16 vCPUs (AMD EPYC).", "RPBE relaxation and displacements, in VASP, in the small cell (84 atoms): 529 s on 16 vCPUs (AMD EPYC).", "r²SCAN single point at another spin, in VASP, in the small cell (84 atoms): 122 s on 16 vCPUs (Intel Xeon)."]}